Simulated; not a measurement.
{"series": "Adsorption of compounds of Ga on Si₀.₅Ge₀.₅(100)-(2×1), with one H on each dimer atom", "what_changes": "the ligands", "about": "These values are gathered from the members' own records, and the series may have further members that aren't given here. A pair of members is compared in the methods that have both. The methods disagree on it if two put it in opposite orders, each by more than any stated margin, and it's otherwise too close to tell if one is within that margin. Signs are counted likewise. A percentage is null where the mean size is within the margin. Agreement between methods doesn't show that they're right.", "quantities": [{"quantity": "adsorption energy, in eV", "methods_and_checks": ["Plane-wave PAW DFT, with one adsorbate in a periodic slab's cell. A learned potential proposed the poses, r²SCAN+rVV10 relaxed the best, and the other functionals took its lowest structure, which they relaxed again on metals and left as it was elsewhere, so another form may be lower in them. Each value is for the lowest structure found in which the adsorbate stays whole, counted from the clean slab and the free adsorbate, and is negative for binding. A member that reacted in every start, or in effect in its lowest structure, is missing. Reactions weren't searched for and no barrier was calculated, so a member with no remark on a lower product may be only metastable too. Members can also differ in their cell, as each one's coverage shows, and unlike surfaces in their slab's thickness and in how fully they're ended."], "members": [{"member": "GaCl3", "note": "0.8 per nm²; Ga bonded to the surface's H at 1.78 Å; counted from the monomer, though its vapour can be largely dimers; the search also met a lower product of a reaction, at -0.92 eV in r²SCAN+rVV10; its class is unchecked against measurements", "r²SCAN+rVV10": -0.77, "rev-vdW-DF2": -0.68, "RPBE-D3": -0.66, "HSE06-D3": -0.91, "ωB97M-V": -0.77}, {"member": "GaMe3", "note": "0.8 per nm²; Ga partly bonded to the surface's H at 2.05 Å; the search also met a lower product of a reaction, at -0.83 eV in r²SCAN+rVV10; its class is unchecked against measurements", "r²SCAN+rVV10": -0.5, "rev-vdW-DF2": -0.45, "RPBE-D3": -0.42, "HSE06-D3": -0.61, "ωB97M-V": -0.54}, {"member": "GaEt3", "note": "0.8 per nm²; Ga partly bonded to the surface's H at 2.04 Å; its class is unchecked against measurements", "r²SCAN+rVV10": -0.66, "rev-vdW-DF2": -0.6, "RPBE-D3": -0.57, "HSE06-D3": -0.8, "ωB97M-V": -0.75}], "agreement": {"margin": 0.05, "all methods": {"on_each_member's_sign": {"agree": 3, "disagree": 0}, "on_each_pair's_order": {"agree": 2, "disagree": 0, "too_close_to_tell": 1}}, "rev-vdW-DF2 against r²SCAN+rVV10": {"on_each_member's_sign": {"agree": 3, "disagree": 0}, "on_each_pair's_order": {"agree": 3, "disagree": 0}, "mean_difference": 0.0667, "mean_absolute_difference_as_percent_of_the_mean_size": 10.4, "mean_absolute_difference_in_changes_between_members_as_percent_of_their_mean_size": 14.8}, "RPBE-D3 against r²SCAN+rVV10": {"on_each_member's_sign": {"agree": 3, "disagree": 0}, "on_each_pair's_order": {"agree": 3, "disagree": 0}, "mean_difference": 0.0933, "mean_absolute_difference_as_percent_of_the_mean_size": 14.5, "mean_absolute_difference_in_changes_between_members_as_percent_of_their_mean_size": 11.1}, "HSE06-D3 against r²SCAN+rVV10": {"on_each_member's_sign": {"agree": 3, "disagree": 0}, "on_each_pair's_order": {"agree": 3, "disagree": 0}, "mean_difference": -0.13, "mean_absolute_difference_as_percent_of_the_mean_size": 20.2, "mean_absolute_difference_in_changes_between_members_as_percent_of_their_mean_size": 11.1}, "ωB97M-V against r²SCAN+rVV10": {"on_each_member's_sign": {"agree": 3, "disagree": 0}, "on_each_pair's_order": {"agree": 2, "disagree": 0, "too_close_to_tell": 1}, "mean_difference": -0.0433, "mean_absolute_difference_as_percent_of_the_mean_size": 6.7, "mean_absolute_difference_in_changes_between_members_as_percent_of_their_mean_size": 33.3}}}]}